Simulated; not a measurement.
{"material": "F-43m ScPdSb(110) on Pbca ZnAs(010)", "family": "junctions of semiconductors and insulators", "design": {"substrate": "ZnAs", "film": "ScPdSb", "fit": 1}, "method": "One abrupt interface between two stoichiometric slabs in vacuum, at 0 K, with the film strained to the substrate. Indices are on the axes of each space group's standard setting. Each crystal was relaxed beforehand in r²SCAN+rVV10 in VASP. The learned potential PET-MAD ranked its faces and endings, and with D3 chose the arrangement, and but for magnetic metals and some other magnets set the film's thinning and inner displacements and each slab's far face, which DFT holds as they are. r²SCAN+rVV10 in our DFT code (PAW, 480 eV, dipole correction) relaxed up to 6 Å on each side of the interface, and the same atoms of each slab alone, for up to three pairs of endings. The values are those of the pair with the highest work of separation less the cost of its two cuts, which is the potential's less what the bare slabs gain in DFT. Band edges are those of the unstrained bulk crystals in HSE06, plus any spin–orbit shift, lined up by the atoms' potentials in each slab's middle, and followed to the interface along any field there. The spin–orbit shifts of ZnAs and ScPdSb are from r²SCAN in VASP.", "check_against_measurements": {"summary": "The valence offsets were compared with published measurements on 103 pairs, whatever face was measured, and the conduction offsets on 40, many of them derived from measured gaps. They were 0.91 and 0.93 eV off (root mean square). Half of the valence offsets were within 0.38 eV, but 19 missed by over 1 eV, and the worst by 3.9 eV. Sorted afterwards, those with a face that is said to be made neutral by a partly filled plane, or with a warning of a field, did no better than predicting no change, and those with a gap of over 6 eV were about 1.2 eV off. The work and the dipole are unchecked. About a fifth of the library was added after this comparison: most of its magnets, ordered alloys and semimetals, every crystal of over 24 atoms, and those with Pr, Nd or a noble gas.", "properties": {"valence offset": {"bar": "missed, with a mean error in a change of 0.92 eV, against a bar of 0.35 and 1.76 for predicting no change", "least_change_taken_as_resolved": "0.95 eV"}, "conduction offset": {"bar": "missed, with a mean error in a change of 0.70 eV, against a bar of 0.35 and 1.42 for predicting no change", "least_change_taken_as_resolved": "0.95 eV"}}}, "known_limit": "Our DFT code often warns that a k-mesh, which is shifted off Γ, lacks the crystal's symmetry. For 107 bulk crystals with that warning, the HSE06 gaps were within 0.1 eV of VASP's. Its effect on the slabs is untested.", "warnings": ["Nothing tests how far the two crystals would react in time, or whether this interface could be grown. Other faces, endings or oxygen contents can give very different values."], "caution": "Some of these results are doubtful; see the notes after them.", "substrate": {"formula": "ZnAs", "space_group": "Pbca", "lattice_lengths_A": [5.661, 7.215, 7.531], "face": "(010)", "cells_in_the_ending": 1, "outer_planes_before_relaxing": "Zn₂, As₂ at 0.3 Å, As₂ at 1.4 Å, Zn₂ at 1.7 Å", "on_the_relaxed_bare_face": "each element's outermost atom lies at a depth of 0.0 Å for As and 0.7 Å for Zn", "hse06_gap_eV": 0.91, "r2scan_rvv10_gap_without_spin_orbit_coupling_eV": 0.78, "spin_orbit_coupling_included": true, "bare_ionisation_energy_eV": 4.87, "bare_electron_affinity_eV": 3.96}, "film": {"formula": "ScPdSb", "space_group": "F-43m", "lattice_lengths_A": [6.328, 6.328, 6.328], "face": "(110)", "cells_in_the_ending": 1, "outer_planes_before_relaxing": "ScPdSb, ScPdSb at 2.2 Å", "on_the_relaxed_bare_face": "each element's outermost atom lies at a depth of 0.0 Å for Sb, 0.3 Å for Sc and 0.3 Å for Pd", "note": "The lattice lengths are the unstrained crystal's, and the bare levels the strained film's.", "hse06_gap_eV": 0.4, "r2scan_rvv10_gap_without_spin_orbit_coupling_eV": 0.33, "spin_orbit_coupling_included": true, "bare_ionisation_energy_eV": 4.03, "bare_electron_affinity_eV": 3.63}, "fit": "3 cells of ScPdSb(110) on 2 of ZnAs(010), with [1-1-2] along [001], in 85.3 Å² and 202 atoms; the film is strained by +3.3% and −2.8% in the plane and +0.2% along its normal", "values": {"valence_offset_eV": 0.46, "conduction_offset_eV": -0.05, "work_of_separation_J_per_m2": 1.34, "shortest_distance_across_A": 2.47, "interface_dipole_eV": -0.39, "alignment": "between types I and II, as the two conduction edges are nearly level"}, "standard_errors": {}, "definitions": {"valence_offset_eV": "The film's valence edge less the substrate's.", "conduction_offset_eV": "The film's conduction edge less the substrate's.", "work_of_separation_J_per_m2": "The energy to part the interface into two relaxed slabs, with the film still strained.", "shortest_distance_across_A": "The shortest distance between an atom of the substrate and one of the film.", "interface_dipole_eV": "How far joining raises the film's levels against the substrate's, from where a common vacuum level puts them."}, "search": ["the learned potential PET-MAD, with D3's dispersion, relaxed 32 placings, and has a work of separation of 1.49 J/m² for this one", "ZnAs ends, before relaxing and in one cell of its face, in Zn₂, As₂ at 0.3 Å, As₂ at 1.4 Å, Zn₂ at 1.7 Å", "ScPdSb ends, before relaxing and in one cell of its face, in ScPdSb, ScPdSb at 2.2 Å"], "other_endings": [], "bonding": "shortest distance across 2.47 Å (Pd–Zn, the film's atom first); contacts within 1.17 times their covalent radii and 0.7 Å of both atoms' shortest: Pd–Zn 3.5 per nm² at 2.47–2.73 Å, Pd–As 2.3 per nm² at 2.59–2.67 Å, Sb–Zn 3.5 per nm² at 2.66–2.94 Å, Sc–As 4.7 per nm² at 2.75–3.22 Å, Sb–As 1.2 per nm² at 2.77 Å, Sc–Zn 4.7 per nm² at 2.97–3.13 Å", "structure": {"cell_A": [[0.0, 7.531, 0.0], [-11.322, 0.0, 0.0], [0.0, 0.0, 60.48]], "symbols": "Zn Zn As As As As Zn Zn Zn Zn As As As As Zn Zn Zn Zn As As As As Zn Zn Zn Zn As As As As Zn Zn Zn Zn As As As As Zn Zn Zn Zn As As As As Zn Zn Zn Zn As As As As Zn Zn Zn Zn As As As As Zn Zn Zn Zn As As As As Zn Zn Zn Zn As As As As Zn Zn Zn Zn As As As As Zn Zn Zn Zn As As As As Zn Zn Zn Zn As As As As Zn Zn Zn Zn As As As As Zn Zn Sc Pd Sb Sc Pd Sb Sc Pd Sb Sc Pd Sb Sc Pd Sb Sc Pd Sb Sc Pd Sb Sc Pd Sb Sc Pd Sb Sc Pd Sb Sc Pd Sb Sc Pd Sb Sc Pd Sb Sc Pd Sb Sc Pd Sb Sc Pd Sb Sc Pd Sb Sc Pd Sb Sc Pd Sb Sc Pd Sb Sc Pd Sb Sc Pd Sb Sc Pd Sb Sc Pd Sb Sc Pd Sb Sc Pd Sb Sc Pd Sb Sc Pd Sb Sc Pd Sb Sc Pd Sb", "substrate_atoms": 112, "positions_from_the_learned_potential_A": [[-5.25, 6.59, 8.13], [-2.42, 4.71, 8.13], [-3.63, 0.74, 7.44], [-0.8, 3.02, 7.44], [-2.04, 6.97, 8.79], [-4.87, 4.32, 8.79], [-0.06, 1.32, 9.08], [-2.89, 2.43, 9.08], [-3.01, 6.54, 11.01], [-0.18, 4.75, 11.01], [-4.87, 0.77, 11.32], [-2.04, 3.0, 11.32], [-0.78, 6.77, 12.36], [-3.61, 4.53, 12.36], [-2.61, 1.0, 12.66], [-5.44, 2.76, 12.66], [-5.44, 6.53, 14.6], [-2.61, 4.77, 14.6], [-3.61, 0.76, 14.9], [-0.78, 3.0, 14.9], [-2.05, 6.77, 15.97], [-4.88, 4.53, 15.97], [-0.22, 1.0, 16.27], [-3.05, 2.76, 16.27], [-3.05, 6.53, 18.21], [-0.22, 4.77, 18.21], [-4.88, 0.76, 18.51], [-2.05, 3.0, 18.51], [-0.78, 6.77, 19.58], [-3.61, 4.53, 19.58], [-2.61, 1.0, 19.88], [-5.44, 2.76, 19.88], [-5.44, 6.53, 21.81], [-2.61, 4.77, 21.81], [-3.61, 0.76, 22.12], [-0.78, 3.0, 22.12], [-2.05, 6.77, 23.18], [-4.88, 4.53, 23.18], [-0.22, 1.0, 23.49], [-3.05, 2.76, 23.49], [-3.05, 6.53, 25.42], [-0.22, 4.77, 25.42], [-4.88, 0.76, 25.72], [-2.05, 3.0, 25.72], [-0.8, 6.77, 26.78], [-3.62, 4.52, 26.8], [-2.62, 1.0, 27.06], [-5.49, 2.76, 27.1], [-5.49, 6.55, 28.93], [-2.48, 4.78, 28.94], [-3.58, 0.63, 29.4], [-0.75, 2.95, 29.31], [-1.98, 6.68, 30.59], [-4.91, 4.48, 30.25], [-0.27, 1.08, 30.99], [-3.11, 2.77, 30.55], [-10.91, 6.59, 8.13], [-8.08, 4.71, 8.13], [-9.29, 0.74, 7.44], [-6.46, 3.02, 7.44], [-7.71, 6.97, 8.79], [-10.53, 4.32, 8.79], [-5.72, 1.32, 9.08], [-8.55, 2.43, 9.08], [-8.67, 6.54, 11.01], [-5.85, 4.75, 11.01], [-10.53, 0.77, 11.32], [-7.7, 3.0, 11.32], [-6.44, 6.77, 12.36], [-9.27, 4.53, 12.36], [-8.27, 1.0, 12.66], [-11.1, 2.76, 12.66], [-11.1, 6.53, 14.6], [-8.27, 4.77, 14.6], [-9.27, 0.76, 14.9], [-6.44, 3.0, 14.9], [-7.71, 6.77, 15.97], [-10.54, 4.53, 15.97], [-5.88, 1.0, 16.27], [-8.71, 2.76, 16.27], [-8.71, 6.53, 18.21], [-5.88, 4.77, 18.21], [-10.54, 0.76, 18.51], [-7.71, 3.0, 18.51], [-6.44, 6.77, 19.58], [-9.27, 4.53, 19.58], [-8.27, 1.0, 19.88], [-11.1, 2.76, 19.88], [-11.1, 6.53, 21.81], [-8.27, 4.77, 21.81], [-9.27, 0.76, 22.12], [-6.44, 3.0, 22.12], [-7.71, 6.77, 23.18], [-10.54, 4.53, 23.18], [-5.88, 1.0, 23.49], [-8.71, 2.76, 23.49], [-8.71, 6.53, 25.42], [-5.88, 4.77, 25.42], [-10.54, 0.76, 25.72], [-7.71, 3.0, 25.72], [-6.44, 6.75, 26.72], [-9.28, 4.53, 26.78], [-8.24, 0.98, 26.99], [-11.1, 2.77, 27.06], [-11.18, 6.63, 29.02], [-8.43, 4.8, 29.07], [-9.18, 0.52, 29.16], [-6.64, 3.02, 29.36], [-7.5, 6.77, 30.35], [-10.55, 4.53, 30.43], [-5.75, 1.15, 30.62], [-9.13, 2.54, 30.34], [-0.05, 1.44, 52.74], [-10.42, 6.43, 52.77], [-1.88, 6.39, 53.04], [-0.07, 5.3, 50.67], [-10.42, 2.78, 50.61], [-9.43, 0.25, 50.65], [-0.06, 1.53, 48.41], [-10.42, 6.55, 48.41], [-1.89, 6.52, 48.4], [-0.06, 5.3, 46.16], [-10.42, 2.78, 46.16], [-9.44, 0.25, 46.16], [-0.06, 1.53, 43.92], [-10.42, 6.55, 43.92], [-1.89, 6.52, 43.92], [-0.06, 5.3, 41.68], [-10.42, 2.78, 41.68], [-9.44, 0.25, 41.68], [-0.06, 1.53, 39.44], [-10.42, 6.55, 39.44], [-1.89, 6.52, 39.44], [-0.06, 5.29, 37.25], [-10.41, 2.79, 37.19], [-9.42, 0.27, 37.25], [-0.04, 1.56, 34.98], [-10.42, 6.57, 35.08], [-1.87, 6.58, 35.04], [-0.04, 5.4, 32.85], [-10.3, 2.81, 32.63], [-9.49, 0.22, 32.81], [-3.83, 3.95, 52.74], [-2.87, 1.41, 52.77], [-5.66, 1.37, 53.04], [-3.84, 0.28, 50.67], [-2.88, 5.29, 50.61], [-1.88, 2.76, 50.65], [-3.83, 4.04, 48.41], [-2.87, 1.53, 48.41], [-5.66, 1.5, 48.4], [-3.83, 0.28, 46.16], [-2.87, 5.29, 46.16], [-1.89, 2.76, 46.16], [-3.83, 4.04, 43.92], [-2.87, 1.53, 43.92], [-5.66, 1.5, 43.92], [-3.83, 0.28, 41.68], [-2.87, 5.29, 41.68], [-1.89, 2.76, 41.68], [-3.83, 4.04, 39.44], [-2.87, 1.53, 39.44], [-5.66, 1.5, 39.44], [-3.84, 0.28, 37.21], [-2.88, 5.29, 37.22], [-1.89, 2.76, 37.21], [-3.78, 4.06, 34.98], [-2.9, 1.54, 34.98], [-5.68, 1.42, 34.9], [-3.74, 0.37, 32.64], [-2.74, 5.43, 32.78], [-1.83, 2.82, 32.85], [-7.6, 6.46, 52.74], [-6.65, 3.92, 52.77], [-9.43, 3.88, 53.04], [-7.62, 2.79, 50.67], [-6.65, 0.27, 50.61], [-5.65, 5.27, 50.65], [-7.6, 6.55, 48.41], [-6.65, 4.04, 48.41], [-9.44, 4.01, 48.4], [-7.6, 2.79, 46.16], [-6.65, 0.27, 46.16], [-5.66, 5.27, 46.16], [-7.6, 6.55, 43.92], [-6.65, 4.04, 43.92], [-9.44, 4.01, 43.92], [-7.6, 2.79, 41.68], [-6.65, 0.27, 41.68], [-5.66, 5.27, 41.68], [-7.6, 6.55, 39.44], [-6.65, 4.04, 39.44], [-9.44, 4.01, 39.44], [-7.6, 2.78, 37.2], [-6.63, 0.27, 37.19], [-5.66, 5.25, 37.19], [-7.65, 6.51, 35.02], [-6.63, 3.98, 34.95], [-9.43, 4.02, 34.92], [-7.43, 2.75, 32.68], [-6.73, 0.12, 32.67], [-5.49, 5.25, 32.78]], "relaxed_positions_A": [[-5.25, 6.59, 8.13], [-2.42, 4.71, 8.13], [-3.63, 0.74, 7.44], [-0.8, 3.02, 7.44], [-2.04, 6.97, 8.79], [-4.87, 4.32, 8.79], [-0.06, 1.32, 9.08], [-2.89, 2.43, 9.08], [-3.01, 6.54, 11.01], [-0.18, 4.75, 11.01], [-4.87, 0.77, 11.32], [-2.04, 3.0, 11.32], [-0.78, 6.77, 12.36], [-3.61, 4.53, 12.36], [-2.61, 1.0, 12.66], [-5.44, 2.76, 12.66], [-5.44, 6.53, 14.6], [-2.61, 4.77, 14.6], [-3.61, 0.76, 14.9], [-0.78, 3.0, 14.9], [-2.05, 6.77, 15.97], [-4.88, 4.53, 15.97], [-0.22, 1.0, 16.27], [-3.05, 2.76, 16.27], [-3.05, 6.53, 18.21], [-0.22, 4.77, 18.21], [-4.88, 0.76, 18.51], [-2.05, 3.0, 18.51], [-0.78, 6.77, 19.58], [-3.61, 4.53, 19.58], [-2.61, 1.0, 19.88], [-5.44, 2.76, 19.88], [-5.44, 6.53, 21.81], [-2.61, 4.77, 21.81], [-3.61, 0.76, 22.12], [-0.78, 3.0, 22.12], [-2.05, 6.77, 23.18], [-4.88, 4.53, 23.18], [-0.22, 1.0, 23.49], [-3.05, 2.76, 23.49], [-3.05, 6.53, 25.42], [-0.22, 4.77, 25.42], [-4.88, 0.76, 25.72], [-2.05, 3.0, 25.72], [-0.81, 6.77, 26.79], [-3.63, 4.51, 26.82], [-2.65, 0.99, 27.14], [-5.49, 2.76, 27.12], [-5.64, 6.47, 29.03], [-2.54, 4.76, 29.01], [-3.65, 0.57, 29.49], [-0.79, 2.94, 29.35], [-2.0, 6.64, 30.64], [-4.96, 4.42, 30.38], [-0.26, 1.12, 31.15], [-3.11, 2.73, 30.61], [-10.91, 6.59, 8.13], [-8.08, 4.71, 8.13], [-9.29, 0.74, 7.44], [-6.46, 3.02, 7.44], [-7.71, 6.97, 8.79], [-10.53, 4.32, 8.79], [-5.72, 1.32, 9.08], [-8.55, 2.43, 9.08], [-8.67, 6.54, 11.01], [-5.85, 4.75, 11.01], [-10.53, 0.77, 11.32], [-7.7, 3.0, 11.32], [-6.44, 6.77, 12.36], [-9.27, 4.53, 12.36], [-8.27, 1.0, 12.66], [-11.1, 2.76, 12.66], [-11.1, 6.53, 14.6], [-8.27, 4.77, 14.6], [-9.27, 0.76, 14.9], [-6.44, 3.0, 14.9], [-7.71, 6.77, 15.97], [-10.54, 4.53, 15.97], [-5.88, 1.0, 16.27], [-8.71, 2.76, 16.27], [-8.71, 6.53, 18.21], [-5.88, 4.77, 18.21], [-10.54, 0.76, 18.51], [-7.71, 3.0, 18.51], [-6.44, 6.77, 19.58], [-9.27, 4.53, 19.58], [-8.27, 1.0, 19.88], [-11.1, 2.76, 19.88], [-11.1, 6.53, 21.81], [-8.27, 4.77, 21.81], [-9.27, 0.76, 22.12], [-6.44, 3.0, 22.12], [-7.71, 6.77, 23.18], [-10.54, 4.53, 23.18], [-5.88, 1.0, 23.49], [-8.71, 2.76, 23.49], [-8.71, 6.53, 25.42], [-5.88, 4.77, 25.42], [-10.54, 0.76, 25.72], [-7.71, 3.0, 25.72], [-6.42, 6.74, 26.74], [-9.31, 4.51, 26.74], [-8.23, 0.97, 27.01], [-11.14, 2.75, 27.09], [-11.29, 6.69, 29.11], [-8.38, 4.73, 28.96], [-9.23, 0.43, 29.12], [-6.63, 2.94, 29.37], [-7.7, 6.58, 30.37], [-10.48, 4.43, 30.46], [-5.92, 0.99, 30.7], [-9.05, 2.43, 30.36], [0.02, 1.54, 52.85], [-10.34, 6.53, 52.88], [-1.81, 6.49, 53.15], [0.01, 5.39, 50.78], [-10.35, 2.88, 50.72], [-9.35, 0.34, 50.76], [0.02, 1.63, 48.52], [-10.34, 6.64, 48.52], [-1.81, 6.62, 48.51], [0.02, 5.4, 46.27], [-10.34, 2.88, 46.27], [-9.36, 0.35, 46.27], [0.02, 1.63, 44.03], [-10.34, 6.64, 44.03], [-1.81, 6.62, 44.03], [0.02, 5.4, 41.79], [-10.34, 2.88, 41.79], [-9.36, 0.35, 41.79], [0.02, 1.63, 39.55], [-10.34, 6.64, 39.55], [-1.81, 6.62, 39.55], [0.01, 5.38, 37.33], [-10.33, 2.89, 37.28], [-9.36, 0.36, 37.34], [0.05, 1.67, 35.03], [-10.37, 6.64, 35.16], [-1.8, 6.67, 35.12], [0.03, 5.56, 32.84], [-10.21, 2.93, 32.66], [-9.38, 0.33, 32.91], [-3.75, 4.05, 52.85], [-2.8, 1.51, 52.88], [-5.58, 1.47, 53.15], [-3.77, 0.37, 50.78], [-2.8, 5.39, 50.72], [-1.8, 2.85, 50.76], [-3.75, 4.14, 48.52], [-2.79, 1.62, 48.52], [-5.59, 1.6, 48.51], [-3.75, 0.38, 46.27], [-2.79, 5.39, 46.27], [-1.81, 2.86, 46.27], [-3.75, 4.14, 44.03], [-2.79, 1.62, 44.03], [-5.59, 1.6, 44.03], [-3.75, 0.38, 41.79], [-2.79, 5.39, 41.79], [-1.81, 2.86, 41.79], [-3.75, 4.14, 39.55], [-2.79, 1.62, 39.55], [-5.59, 1.6, 39.55], [-3.75, 0.37, 37.32], [-2.8, 5.38, 37.32], [-1.8, 2.85, 37.31], [-3.71, 4.16, 35.07], [-2.8, 1.63, 35.09], [-5.55, 1.59, 35.13], [-3.72, 0.48, 32.71], [-2.68, 5.53, 32.88], [-1.8, 2.91, 32.92], [-7.52, 6.56, 52.85], [-6.57, 4.02, 52.88], [-9.35, 3.98, 53.15], [-7.54, 2.88, 50.78], [-6.57, 0.37, 50.72], [-5.58, 5.36, 50.76], [-7.53, 6.65, 48.52], [-6.57, 4.13, 48.52], [-9.36, 4.11, 48.51], [-7.53, 2.89, 46.27], [-6.57, 0.37, 46.27], [-5.59, 5.37, 46.27], [-7.53, 6.65, 44.03], [-6.57, 4.13, 44.03], [-9.36, 4.11, 44.03], [-7.53, 2.89, 41.79], [-6.57, 0.37, 41.79], [-5.59, 5.37, 41.79], [-7.53, 6.65, 39.55], [-6.57, 4.13, 39.55], [-9.36, 4.11, 39.55], [-7.53, 2.89, 37.29], [-6.57, 0.36, 37.34], [-5.59, 5.36, 37.3], [-7.58, 6.64, 35.13], [-6.57, 4.1, 35.05], [-9.36, 4.11, 34.99], [-7.34, 2.86, 32.76], [-6.5, 0.37, 33.02], [-5.44, 5.42, 32.92]], "largest_force_eV_per_A": 0.051}, "notes_on_the_results": {"warnings": ["The comparison with measurements had no search of the whole zone, and took every spin–orbit shift from r²SCAN, so it doesn't test how the edges of ZnAs are found here."]}, "run_times": ["structure search with the learned potential PET-MAD and D3 (202 atoms): 303 s on 16 vCPUs (AMD EPYC).", "r²SCAN+rVV10 potentials and edges of a bulk crystal in our DFT code, 2 runs (3 to 16 atoms): 7 to 10 s each on 16 vCPUs (AMD EPYC, Intel Xeon).", "HSE06 band edges of a bulk crystal in our DFT code, 2 runs (3 to 16 atoms): 9 to 13 s each on 16 vCPUs (AMD EPYC).", "r²SCAN+rVV10 relaxation of a slab in our DFT code, 3 runs (90 to 202 atoms): 128 to 1,058 s each on 16 vCPUs (AMD EPYC, Intel Xeon).", "r²SCAN+rVV10 single point of a slab in our DFT code, 3 runs (90 to 202 atoms): 94 to 590 s each on 16 vCPUs (Intel Xeon).", "HSE06 band edges of ZnAs, at listed points and over the zone, in our DFT code (16 atoms): 15 s on 16 vCPUs (AMD EPYC).", "HSE06 band edges of ScPdSb, at listed points and over the zone, in our DFT code (3 atoms): 22 s on 16 vCPUs (Intel Xeon)."]}